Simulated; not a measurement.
{"film": "amorphous InGaZnO₄ of low density (4.75 g/cm³)", "defect": "an added H₂ molecule", "series": "H₂ molecules in amorphous InGaZnO₄ of low density (4.75 g/cm³), from site to site", "method": "Plane-wave PAW DFT in our DFT code, at the one k-point (¼, ¼, ¼) and at the film's own fixed lattice. r²SCAN found the structures, with the middle of a smooth cutoff at 330 eV in the searches and then at 540 eV. HSE06, DD-PBE0 and HISS are single points at those structures, at 510 eV. DD-PBE0 has 1/ε∞ = 0.337 of exact exchange, by the film's calculated ε∞, and HISS is a double range-separated hybrid. An even number of electrons was relaxed without spin, and then tested for a lower magnetic state in r²SCAN, but in the hybrids only at saddles with a narrow gap. \"HSE06, relaxed\" is no single point, but has each structure converged again in HSE06. At each charge DFT relaxed starting structures about the site, and for a full shell that stayed there a learned potential proposed more. The lowest form at the site was taken, which needn't be the lowest in the cell. Where hops were searched, it then settled, step by step, into any lower minimum that it reaches with its electrons kept, either over less than 0.2 eV or, if that minimum is no hop away, by a way no higher than its lowest hop. Values are for the settled form unless they say otherwise. Only intact H₂ was searched, and a split pair may lie lower. Its turning is treated as a harmonic vibration, which is crude in a wide void. A hop moves an O or H by over 1.5 Å to another site, or changes what an H is bonded to. It keeps any trapped electrons at every minimum and saddle on its way, and in r²SCAN has a barrier back of at least 0.15 eV. Its barrier is r²SCAN's highest saddle over the start, with no zero-point energy or correction for images. Where it has several, those within 0.1 eV of that one were tested too, and some lower ones, as where its prefactor is large. Its rate adds the waiting time over any of them that lengthens the wait by a quarter or more in some method. An untested one may still be the slowest. A rate is along that one way, and counts no time in any minimum but the start. A hop's end may fall further. A single hop may be undone, so these aren't the activation energies of diffusion. Climbing-image nudged elastic bands (NEBs) ran towards the likeliest neighbouring minima. A saddle was sought at each hump, and any that converged was relaxed down both sides, until saddles, or NEBs with no hump, joined the two ends, or a few rounds had run. The lowest hops found are given, with each sort of end in turn. Rates are from harmonic transition-state theory with quantum modes and no thermal expansion, times Skodje and Truhlar's tunnelling factor for a parabolic barrier. A prefactor is one saddle's rate divided by exp(−barrier/kT), so it includes the zero-point energy, which the barrier leaves out. Every method's rate has r²SCAN's prefactor, in which any other mode within 15 cm⁻¹ of zero counts as 15. The modes are the whole cell's, at the lower cutoff. Structures and charges are r²SCAN's. In, Ga and Zn count as bonded to O within 2.65, 2.35 and 2.5 Å, and to H within 2.45, 2.2 and 2.25. A bond to O is broken or made if it passes that by 0.15 Å on both sides. Coordinates are in Å from the O, the vacant site, the H or the middle of two H.", "film's_making": "The film is modelled by 8 cubic, periodic and stoichiometric cells of 168 atoms, with no surface and no hydrogen of their own. A learned potential cooled each from a melt, at 10 K/ps from 1,900 to 700 K, in a swollen box that it then released, which left it less dense, with wider voids. r²SCAN relaxed the cells to zero pressure, though a cube keeps a shear stress of about 1 GPa, and aged them: it put a vacancy (neutral, and +2) or a proton at each O, or a hydride beside each metal atom, relaxed, undid that and relaxed again, and kept any form that was over 0.04 eV lower with no O–O or metal–metal bond. A wider search can still find lower ones. A sputtered or ALD film isn't made so, and its structure may differ.", "known_errors": "At 34 sites r²SCAN's search was repeated with twice the effort and another seed. Of their 50 lowest barriers, 37 stayed within 0.05 eV. The rest moved by a median of 24%, and three several-fold, mostly as the defect began in another form. At the full cutoff and with opposite finite differences, 12 hops' r²SCAN prefactors moved by 0.08 of a decade (root mean square; 20%), but the harmonic approximation itself wasn't tested. Converged again in cells eight times as large, in r²SCAN at the lower cutoff, 61 barriers moved by 0.10 eV (root mean square; 12% of their mean), and most where the defect rearranges the film widely. Nine more had saddles whose filled level lay over r²SCAN's conduction edge or within 0.3 eV of it, and at least four of those ionised. Even with their electrons kept at the defect, the nine fell by 25% on average (17% in HSE06 at those structures), and two by over 75%. At the same structures, 31 r²SCAN barriers differed in VASP by 0.05 eV (root mean square; 6%). Against the RPA at the same structures, 36 barriers of defects with H were on average 12% lower in r²SCAN, and 7 to 8% in HSE06 and DD-PBE0, while HISS's scattered by 12%. For 24 of bare vacancies, the root mean square difference was 5% in HSE06 and DD-PBE0, 10% in r²SCAN and 14% in HISS.", "lab_check": "We found no measured barrier or rate that is known to be this defect's, so these values are unchecked. Models of films' anneals and transistors' drift that were built on like calculations have missed their tests against measurements.", "cell": {"atoms": "In24 Ga24 Zn24 O96", "side_Å": 13.77, "film's_density_g/cm³": 4.75}, "site": "cell 5, site 95, an O that was chosen beside its cell's widest void", "charges": [{"charge": "0", "start": {"hydrogen_is": "H₂", "hydrogen": [{"nearest_O_Å": 3.097, "other_H_Å": 0.749, "Bader_charge_e": 0.01}, {"nearest_O_Å": 2.926, "other_H_Å": 0.749, "Bader_charge_e": 0.0}]}, "search": "198 relaxations at neighbouring places, 105 NEBs and 117 saddles", "hops": [{"hop": "from H₂ to one H on metal and a hydroxyl", "saddles_on_the_way": 3, "H_moves_Å": [4.72, 4.31], "film's_change": {"furthest_move": "O by 0.36 Å"}, "saddle": {"its_unstable_mode_moves_most": "H", "hydrogen": [{"nearest_O_Å": 1.333, "next_O_Å": 2.97, "between_those_O_Å": 3.48, "nearest_O's_metals": "In at 2.12 Å (5 O), In at 2.21 Å (6 O), In at 2.26 Å (5 O)", "other_H_Å": 0.922, "Bader_charge_e": 0.37}, {"nearest_O_Å": 2.249, "its_metals": "Zn at 1.75 Å (4 O)", "other_H_Å": 0.922, "Bader_charge_e": -0.35}], "atoms_within_3.5_Å_of_the_moving_H_xyz": "H 0.00 0.00 0.00; H -0.74 0.46 -0.31; O 1.04 -0.58 0.61; Zn -2.25 1.06 0.35; In 0.07 -0.01 2.57; O -1.95 0.14 2.24; In 2.80 0.47 1.17; O 1.45 1.57 2.43; In 1.52 -2.64 1.22", "imaginary_wavenumber_cm⁻¹": 649}, "end": {"hydrogen_is": "one H on metal and a hydroxyl", "hydrogen": [{"nearest_O_Å": 0.963, "next_O_Å": 3.43, "between_those_O_Å": 2.96, "nearest_O's_metals": "In at 2.16 Å (5 O), In at 2.23 Å (6 O), In at 2.53 Å (5 O)", "other_H_Å": 2.192, "Bader_charge_e": 0.6}, {"nearest_O_Å": 2.55, "its_metals": "Zn at 1.64 Å (4 O), In at 2.00 Å (5 O)", "other_H_Å": 2.192, "Bader_charge_e": -0.44}]}, "end_over_the_start_eV": {"r²SCAN": -0.17, "HSE06": -0.15, "DD-PBE0": -0.21, "HISS": -0.24, "HSE06, relaxed": -0.15}, "barrier_eV": {"r²SCAN": 0.3, "HSE06": 0.37, "DD-PBE0": 0.39, "HISS": 0.43, "HSE06, relaxed": 0.36}, "barrier's_range_across_methods": {"eV": 0.12, "percent_of_their_mean": 34}, "zero-point_change_eV": 0.0, "rates": {"100 °C": {"prefactor_THz": 0.95, "log10_of_the_rate_per_second": {"r²SCAN": 7.9, "HSE06": 7.0, "DD-PBE0": 6.7, "HISS": 6.2, "HSE06, relaxed": 7.1}, "range_in_decades": 1.7, "H's_rate_over_D's": 2.2}, "250 °C": {"prefactor_THz": 0.56, "log10_of_the_rate_per_second": {"r²SCAN": 8.8, "HSE06": 8.2, "DD-PBE0": 8.0, "HISS": 7.6, "HSE06, relaxed": 8.3}, "range_in_decades": 1.2, "H's_rate_over_D's": 2.1}, "400 °C": {"prefactor_THz": 0.39, "log10_of_the_rate_per_second": {"r²SCAN": 9.3, "HSE06": 8.8, "DD-PBE0": 8.7, "HISS": 8.4, "HSE06, relaxed": 8.9}, "range_in_decades": 0.9, "H's_rate_over_D's": 1.9}}}, {"hop": "from H₂ to one H on metal and a hydroxyl", "saddles_on_the_way": 1, "H_moves_Å": [2.28, 0.96], "film's_change": {"furthest_move": "Zn by 0.66 Å", "move_over_0.5_Å": "1 Zn"}, "saddle": {"its_unstable_mode_moves_most": "H", "hydrogen": [{"nearest_O_Å": 1.478, "other_H_Å": 0.894, "Bader_charge_e": 0.32}, {"nearest_O_Å": 2.361, "its_metals": "Zn at 1.88 Å (3 O)", "other_H_Å": 0.894, "Bader_charge_e": -0.32}], "atoms_within_3.5_Å_of_the_moving_H_xyz": "H 0.00 0.00 0.00; H -0.15 -0.76 0.45; O -0.05 1.25 -0.78; In -2.15 1.11 -0.60; Zn -1.47 -2.05 0.09; O -2.26 -0.84 -1.33; Zn 0.63 1.08 -2.71; Zn 0.69 3.13 -0.57; O -2.28 2.00 1.33", "imaginary_wavenumber_cm⁻¹": 527}, "end": {"hydrogen_is": "one H on metal and a hydroxyl", "hydrogen": [{"nearest_O_Å": 0.97, "next_O_Å": 2.73, "between_those_O_Å": 2.92, "nearest_O's_metals": "Zn at 2.07 Å (5 O), In at 2.21 Å (5 O), Zn at 2.23 Å (4 O)", "other_H_Å": 2.247, "Bader_charge_e": 0.59}, {"nearest_O_Å": 2.833, "its_metals": "Zn at 1.58 Å (3 O)", "other_H_Å": 2.247, "Bader_charge_e": -0.43}]}, "end_over_the_start_eV": {"r²SCAN": -0.58, "HSE06": -0.61, "DD-PBE0": -0.61, "HISS": -0.6, "HSE06, relaxed": -0.63}, "barrier_eV": {"r²SCAN": 0.37, "HSE06": 0.44, "DD-PBE0": 0.53, "HISS": 0.61, "HSE06, relaxed": 0.4}, "barrier's_range_across_methods": {"eV": 0.25, "percent_of_their_mean": 52}, "zero-point_change_eV": -0.02, "rates": {"100 °C": {"prefactor_THz": 0.72, "log10_of_the_rate_per_second": {"r²SCAN": 6.9, "HSE06": 6.0, "DD-PBE0": 4.8, "HISS": 3.6, "HSE06, relaxed": 6.4}, "range_in_decades": 3.3, "H's_rate_over_D's": 2.0}, "250 °C": {"prefactor_THz": 0.38, "log10_of_the_rate_per_second": {"r²SCAN": 8.0, "HSE06": 7.4, "DD-PBE0": 6.5, "HISS": 5.7, "HSE06, relaxed": 7.7}, "range_in_decades": 2.4, "H's_rate_over_D's": 1.9}, "400 °C": {"prefactor_THz": 0.25, "log10_of_the_rate_per_second": {"r²SCAN": 8.7, "HSE06": 8.1, "DD-PBE0": 7.5, "HISS": 6.8, "HSE06, relaxed": 8.4}, "range_in_decades": 1.8, "H's_rate_over_D's": 1.8}}}, {"hop": "from H₂ to one H on metal and a hydroxyl", "saddles_on_the_way": 3, "H_moves_Å": [4.64, 2.43], "film's_change": {"furthest_move": "O by 1.20 Å", "move_over_0.5_Å": "3 O and 1 In", "bonds_broken": "1 In–O and 1 Zn–O", "bonds_made": "1 In–O"}, "saddle": {"its_unstable_mode_moves_most": "H", "hydrogen": [{"nearest_O_Å": 2.306, "its_metals": "Zn at 1.74 Å (3 O)", "other_H_Å": 0.899, "Bader_charge_e": -0.27}, {"nearest_O_Å": 1.417, "next_O_Å": 3.05, "between_those_O_Å": 3.23, "nearest_O's_metals": "In at 2.03 Å (5 O), In at 2.05 Å (5 O)", "its_metals": "Zn at 1.84 Å (3 O)", "other_H_Å": 0.899, "Bader_charge_e": 0.32}], "atoms_within_3.5_Å_of_the_moving_H_xyz": "H 0.00 0.00 0.00; H 0.44 -0.62 0.47; O -0.87 0.97 -0.55; Zn -1.10 -0.74 1.28; In -1.70 2.23 0.81; O -2.57 -1.59 0.47; O -1.94 0.75 2.34; In -2.11 0.94 -2.18; O -1.24 -0.87 -2.89; O -0.70 -1.62 3.02", "imaginary_wavenumber_cm⁻¹": 683}, "end": {"hydrogen_is": "one H on metal and a hydroxyl", "hydrogen": [{"nearest_O_Å": 2.551, "its_metals": "Zn at 1.61 Å (3 O), In at 2.14 Å (4 O)", "other_H_Å": 2.121, "Bader_charge_e": -0.41}, {"nearest_O_Å": 0.965, "next_O_Å": 2.66, "between_those_O_Å": 2.97, "nearest_O's_metals": "In at 2.11 Å (5 O), In at 2.12 Å (4 O)", "other_H_Å": 2.121, "Bader_charge_e": 0.59}]}, "end_over_the_start_eV": {"r²SCAN": -0.12, "HSE06": -0.15, "DD-PBE0": -0.2, "HISS": -0.22, "HSE06, relaxed": -0.17}, "barrier_eV": {"r²SCAN": 0.58, "HSE06": 0.61, "DD-PBE0": 0.61, "HISS": 0.63, "HSE06, relaxed": 0.61}, "barrier's_range_across_methods": {"eV": 0.05, "percent_of_their_mean": 8}, "zero-point_change_eV": 0.04, "rates": {"100 °C": {"prefactor_THz": 0.34, "log10_of_the_rate_per_second": {"r²SCAN": 3.7, "HSE06": 3.3, "DD-PBE0": 3.3, "HISS": 3.1, "HSE06, relaxed": 3.3}, "range_in_decades": 0.6, "H's_rate_over_D's": 1.8}, "250 °C": {"prefactor_THz": 0.26, "log10_of_the_rate_per_second": {"r²SCAN": 5.8, "HSE06": 5.6, "DD-PBE0": 5.5, "HISS": 5.4, "HSE06, relaxed": 5.6}, "range_in_decades": 0.4, "H's_rate_over_D's": 1.9}, "400 °C": {"prefactor_THz": 0.21, "log10_of_the_rate_per_second": {"r²SCAN": 7.0, "HSE06": 6.8, "DD-PBE0": 6.8, "HISS": 6.6, "HSE06, relaxed": 6.8}, "range_in_decades": 0.3, "H's_rate_over_D's": 1.8}}}], "notes": ["It also shifts to and from a neighbouring place, over less than 0.2 eV and with too low a barrier back to count as a hop."]}], "note_on_the_runs": "A run of rough relaxations has up to four, with the time of all and the steps of the longest.", "run_times": ["rough r²SCAN relaxations of a search, in our DFT code, 54 runs (170 atoms): 99 to 1,022 s each on 8 vCPUs (AMD EPYC, Intel Xeon).", "rough r²SCAN bands, with their saddles and descents, in our DFT code, 105 runs (170 atoms): 201 to 3,481 s each on 8 vCPUs (AMD EPYC, Intel Xeon).", "r²SCAN saddle search and single point, in our DFT code, 3 runs (170 atoms): 270 to 599 s each on 8 vCPUs (AMD EPYC, Intel Xeon).", "single points in HSE06, DD-PBE0, HISS, with the search for lower states, in our DFT code, 2 runs (170 atoms): 45 to 49 s each on one H100.", "HSE06 saddle search and single point, in our DFT code, 3 runs (170 atoms): 1,156 to 4,653 s each on 16 vCPUs (AMD EPYC, Intel Xeon).", "r²SCAN relaxation and single point, in our DFT code, 3 runs (170 atoms): 229 to 467 s each on 8 vCPUs (AMD EPYC, Intel Xeon).", "single points in HSE06, DD-PBE0, HISS, with the search for lower states, in our DFT code, 4 runs (170 atoms): 883 to 1,349 s each on 16 vCPUs (AMD EPYC, Intel Xeon).", "HSE06 relaxation and single point, in our DFT code, 3 runs (170 atoms): 442 to 464 s each on 16 vCPUs (AMD EPYC).", "the whole cell's rough r²SCAN force constants, by finite differences, in our DFT code, 4 runs (170 atoms): 13,962 to 19,864 s each on 4 vCPUs (AMD EPYC)."]}